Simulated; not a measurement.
{"reaction": "RhF6 + SiF2 → Rh(SiF3)F5", "what": "Insertion in the gas: SiF2 inserts into the Rh–F bond.", "about": "One reaction of two uncharged molecules in the gas. The first is a precursor for atomic layer or chemical vapour deposition, a fragment of one or the product of its earlier exchanges, and the other a co-reactant, etchant, by-product or radical that it may meet. Such reactions run where doses overlap, and are only analogues of those on a surface. The reaction was listed by rule, so the same pair may react faster in another way, and its molecules may never have been made. Each is taken as a monomer, though some, such as BH3 and many of Al's, dimerise. Formulas show which atoms are joined, and no multiple bonds.", "method": {"program": "PySCF 2.15.1, in Gaussian basis sets with density fitting. Elements beyond Kr have scalar-relativistic core potentials, and lighter ones no relativity.", "search": "The learned potential OrbMol-v2 searched each molecule's shapes, conformers and spins. It sought the path from random guesses with the bonds half made, and by drawing the free molecules together, and followed each saddle down on both sides. Isomers of one complex are taken to interconvert freely.", "structures": "The lowest few forms of each molecule and the lowest path's saddles were relaxed in ωB97X-D3(BJ), in def2-TZVP with def2-SVP on C and H. So were that path's intermediates, and the reactants' complex and the deepest one where the potential binds them by over 34 kJ/mol, in one whole spin. That functional also gave the harmonic vibrations (by finite differences), the dipoles, the Mayer bond orders and the Hirshfeld charges, whose free atoms are spherical, spin-restricted Hartree–Fock ones."}, "no_result": "No minimum was found in which Rh(SiF3)F5 stays as it's written. In ωB97X-D3(BJ) the lowest of its 6 starts relaxed to a form in which a new F–Si bond has formed. So no path was sought.", "run_times": ["search over shapes, conformers and spins, with the learned potential OrbMol-v2, 3 runs (3 to 10 atoms): 10 to 43 s each on 4 vCPUs (AMD EPYC, Intel Xeon).", "ωB97X-D3(BJ) relaxations and vibrations, and single points in four functionals, in PySCF, 2 runs (7 to 10 atoms): 8,030 to 11,323 s each on 16 vCPUs (AMD EPYC, Intel Xeon).", "ωB97X-D3(BJ) relaxations and vibrations, and single points in four functionals, in PySCF (3 atoms): 40 s on 4 vCPUs (AMD EPYC)."]}